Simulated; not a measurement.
{"series": "Core-level shifts of Mg in bixbyite Sc₂O₃", "what_changes": "its site, its partner and the charge", "about": "These values are gathered from the members' own records, and the series may have further members that aren't given here. A pair of members is compared in the methods that have both. The methods disagree on it if two put it in opposite orders, each by more than any stated margin, and it's otherwise too close to tell if one is within that margin. Signs are counted likewise. A percentage is null where the mean size is within the margin. Agreement between methods doesn't show that they're right.", "quantities": [{"quantity": "its Mg 2p shift, against the line of Mg_Sc(-1) in the same crystal, in eV", "methods_and_checks": ["Each is a ΔSCF shift in VASP, with a whole core hole, on r²SCAN's structure in a cell of 160 sites, and is positive for a higher binding energy. A small v is a vacancy. This method missed its lab check: r²SCAN's shifts of hosts' atoms were a mean 56% off those measured for the same bonds at surfaces, at interfaces and in films, mostly too large at charged defects and too small at neutral ones, and its shifts of guests were 89% off. That of Si–H in silicon had the wrong sign, and no metal's line was checked. In our test on one pair of gas molecules, the frozen core of this PAW file for Mg made the Mg 2p shift 13% larger than all-electron ΔSCF's in PySCF."], "members": [{"member": "F_O–Mg_Sc(0)", "note": "The Mg has 5 O at 2.04 to 2.11 Å and 1 F at 2.20 Å. The site of Sc that holds Mg is of kind 1 of 2, which has 6 O at 2.12 Å in the perfect crystal.", "r²SCAN": 0.44, "HSE06": 0.48, "PBEsol": 0.42}, {"member": "Mg_Sc–H_i(0)", "note": "The Mg has 1 H at 2.02 Å and 6 O at 2.05 to 2.19 Å. The site of Sc that holds Mg is of kind 2 of 2, which has 6 O at 2.08 to 2.16 Å in the perfect crystal.", "r²SCAN": 0.4, "HSE06": 0.43, "PBEsol": 0.36}, {"member": "Mg_Sc–Mg_Sc(0), its first Mg", "note": "The Mg has 6 O at 2.04 to 2.10 Å. The site of Sc that holds Mg is of kind 2 of 2, which has 6 O at 2.08 to 2.16 Å in the perfect crystal. The site of Sc that holds Mg is of kind 1 of 2, which has 6 O at 2.12 Å in the perfect crystal.", "r²SCAN": 0.21, "HSE06": 0.27, "PBEsol": 0.18}, {"member": "Mg_Sc–Mg_Sc(0), its second Mg", "note": "The Mg has 6 O at 2.07 to 2.34 Å. The site of Sc that holds Mg is of kind 2 of 2, which has 6 O at 2.08 to 2.16 Å in the perfect crystal. The site of Sc that holds Mg is of kind 1 of 2, which has 6 O at 2.12 Å in the perfect crystal.", "r²SCAN": 0.33, "HSE06": 0.36, "PBEsol": 0.3}, {"member": "Mg_Sc–N_O(0)", "note": "The Mg has 5 O at 1.97 to 2.14 Å. The site of Sc that holds Mg is of kind 2 of 2, which has 6 O at 2.08 to 2.16 Å in the perfect crystal.", "r²SCAN": 0.2, "HSE06": 0.23, "PBEsol": 0.21}, {"member": "Mg_Sc–Zr_Sc(0)", "note": "The Mg has 6 O at 2.09 to 2.17 Å. The site of Sc that holds Mg is of kind 1 of 2, which has 6 O at 2.12 Å in the perfect crystal. The site of Sc that holds Zr is of kind 2 of 2, which has 6 O at 2.08 to 2.16 Å in the perfect crystal.", "r²SCAN": 0.32, "HSE06": 0.34, "PBEsol": 0.3}, {"member": "Mg_Sc–v_O(+1)", "note": "The Mg has 5 O at 2.00 to 2.11 Å. The site of Sc that holds Mg is of kind 2 of 2, which has 6 O at 2.08 to 2.16 Å in the perfect crystal.", "r²SCAN": 0.41, "HSE06": 0.46, "PBEsol": 0.41}, {"member": "Mg_Sc–v_O(-1)", "note": "The Mg has 5 O at 2.08 to 2.13 Å. The site of Sc that holds Mg is of kind 1 of 2, which has 6 O at 2.12 Å in the perfect crystal.", "r²SCAN": -0.35, "HSE06": -0.36, "PBEsol": -0.32}], "agreement": {"margin": 0.1, "all methods": {"on_each_member's_sign": {"agree": 8, "disagree": 0}, "on_each_pair's_order": {"agree": 15, "disagree": 0, "too_close_to_tell": 13}}, "HSE06 against r²SCAN": {"on_each_member's_sign": {"agree": 8, "disagree": 0}, "on_each_pair's_order": {"agree": 17, "disagree": 0, "too_close_to_tell": 11}, "mean_difference": 0.0312, "mean_absolute_difference_as_percent_of_the_mean_size": 10.2, "mean_absolute_difference_in_changes_between_members_as_percent_of_their_mean_size": 9.4}, "PBEsol against r²SCAN": {"on_each_member's_sign": {"agree": 8, "disagree": 0}, "on_each_pair's_order": {"agree": 17, "disagree": 0, "too_close_to_tell": 11}, "mean_difference": -0.0125, "mean_absolute_difference_as_percent_of_the_mean_size": 6.8, "mean_absolute_difference_in_changes_between_members_as_percent_of_their_mean_size": 10.9}}}]}